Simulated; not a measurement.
{"material": "Cmcm VB(010) on R-3m SrNiF₆(11-20)", "family": "metals on semiconductors and insulators", "design": {"substrate": "SrNiF6", "film": "VB", "fit": 1}, "method": "One abrupt interface between two stoichiometric slabs in vacuum, at 0 K, with the film strained to the substrate. Indices are on the axes of each space group's standard setting. Each crystal was relaxed beforehand in r²SCAN+rVV10 in VASP. The learned potential PET-MAD ranked its faces and endings, and with D3 chose the arrangement, and but for magnetic metals and some other magnets set the film's thinning and inner displacements and each slab's far face, which DFT holds as they are. r²SCAN+rVV10 in our DFT code (PAW, 480 eV, dipole correction) relaxed up to 6 Å on each side of the interface, and the same atoms of each slab alone, for up to three pairs of endings. The values are those of the pair with the highest work of separation less the cost of its two cuts, which is the potential's less what the bare slabs gain in DFT. Band edges are those of the unstrained bulk crystals in HSE06, plus any spin–orbit shift from r²SCAN in VASP, lined up by the atoms' potentials in each slab's middle, and followed to the interface along any field there.", "check_against_measurements": {"summary": "The barriers were compared with published measurements on 249 pairs, whatever face was measured and with a pair's two barriers related by its measured gap, and were 0.45 eV off for electrons and 0.53 for holes (root mean square), with the largest misses on wide gaps. Their differences between two substrates under one metal beat predicting none, though for electrons only narrowly without the gaps of over 5 eV, but those between two metals on one substrate didn't: they were 0.44 eV off against 0.38, though 70% of those measured at 0.2 eV or more had the right sign. The works were compared with those of 62 pairs, mostly from liquid drops on ceramics or glass and then raised by 28% (the median by which the solid metals' calculated surface energies exceed their liquids' measured surface tensions), and were 0.76 J/m² too high on average, most of all on nitrides, SiC and diamond, and their differences were worse than predicting none (1.04 against 0.54 J/m²). The dipole is unchecked. Where two metals' barriers were calculated to differ by 0.65 eV or more, the measured difference was typically a third of that, so a ranking of metals is the calculation's, and may not hold in real contacts. The 25 electron barriers that were calculated at 0.6 eV or less, with 1.5 eV or more for holes, were 0.5 eV too low on average. About a fifth of the library was added after this comparison: most of its magnets, ordered alloys and semimetals, every crystal of over 24 atoms, and those with Pr, Nd or a noble gas. Eleven electron barriers with those metals, seven of them Cr's, were then 0.77 eV off, or 0.43 without Cr on BN, which was 2.2 eV too low. Three more were stopped unfinished.", "properties": {"electron barrier": {"bar": "missed, with an error in a change of substrate of 0.63 eV, against a bar of 0.40 and 1.31 for predicting no change", "least_change_taken_as_resolved": "0.65 eV"}, "hole barrier": {"bar": "missed, with an error in a change of substrate of 0.80 eV, against a bar of 0.40 and 1.71 for predicting no change", "least_change_taken_as_resolved": "0.8 eV"}}, "failed": {"a barrier's change between two metals on one substrate": "an error of 0.44 eV, against a bar of 0.40 and 0.38 for predicting no change", "work of separation": "an error in a change of 1.04 J/m², against a bar of 0.45 and 0.54 for predicting no change"}}, "known_limit": "Against measurements of liquid metals on crystals with a gap, this method's works of separation did worse than predicting no change. They are those of ideal, clean faces, and can be many times the measured ones, above all on diamond, SiC and nitrides.", "warnings": ["Nothing tests how far the two crystals would react in time, or whether this interface could be grown. Other faces, endings or oxygen contents can give very different values."], "caution": "Some of these results are doubtful; see the notes after them.", "substrate": {"formula": "SrNiF6", "space_group": "R-3m", "lattice_lengths_A": [7.042, 7.042, 6.602], "face": "(11-20)", "cells_in_the_ending": 1, "outer_planes_before_relaxing": "F₂, SrNiF₂ at 1.2 Å, F₂ at 2.5 Å", "on_the_relaxed_bare_face": "each element's outermost atom lies at a depth of 0.0 Å for F, 1.2 Å for Ni and 1.4 Å for Sr", "hse06_gap_eV": 3.84, "r2scan_rvv10_gap_without_spin_orbit_coupling_eV": 2.03, "spin_orbit_coupling_included": true, "bare_ionisation_energy_eV": 10.81, "bare_electron_affinity_eV": 6.97}, "film": {"formula": "VB", "space_group": "Cmcm", "lattice_lengths_A": [3.031, 7.999, 2.955], "face": "(010)", "cells_in_the_ending": 1, "outer_planes_before_relaxing": "V, B at 0.7 Å, B at 1.7 Å, V at 2.4 Å", "on_the_relaxed_bare_face": "each element's outermost atom lies at a depth of 0.0 Å for V and 0.6 Å for B", "note": "The lattice lengths are the unstrained crystal's, and the bare levels the strained film's.", "bare_work_function_eV": 3.96}, "fit": "6 cells of VB(010) on 2 of SrNiF₆(11-20), with [102] along [0001], in 53.7 Å² and 168 atoms; the film is strained by +1.8% and −1.8% in the plane and +0.0% along its normal", "values": {"electron_barrier_eV": 0.49, "hole_barrier_eV": 3.35, "work_of_separation_J_per_m2": 4.92, "shortest_distance_across_A": 1.83, "interface_dipole_eV": -3.5}, "standard_errors": {"electron_barrier_eV": 0.2, "hole_barrier_eV": 0.2, "interface_dipole_eV": 0.2}, "definitions": {"electron_barrier_eV": "The substrate's conduction edge less the Fermi level.", "hole_barrier_eV": "The Fermi level less the substrate's valence edge.", "work_of_separation_J_per_m2": "The energy to part the interface into two relaxed slabs, with the film still strained.", "shortest_distance_across_A": "The shortest distance between an atom of the substrate and one of the film.", "interface_dipole_eV": "How far joining raises the film's levels against the substrate's, from where a common vacuum level puts them.", "standard_errors": "Rough allowances for tied endings, a field in a slab, charge in r²SCAN's bands or a semimetal's gap on the k-mesh. They aren't statistical, and leave out the method's own error."}, "search": ["the learned potential PET-MAD, with D3's dispersion, relaxed 32 placings of 2 pairs of endings, and has a work of separation of 5.29 J/m² for this one", "SrNiF₆ ends, before relaxing and in one cell of its face, in F₂, SrNiF₂ at 1.2 Å, F₂ at 2.5 Å", "VB ends, before relaxing and in one cell of its face, in V, B at 0.7 Å, B at 1.7 Å, V at 2.4 Å"], "other_endings": [], "bonding": "shortest distance across 1.83 Å (V–F, the film's atom first); contacts within 1.17 times their covalent radii and 0.7 Å of both atoms' shortest: V–F 22.4 per nm² at 1.83–2.35 Å", "structure": {"cell_A": [[3.142, 5.806, 0.0], [-6.104, 5.806, 0.0], [0.0, 0.0, 46.08]], "symbols": "F F Sr Ni F F F F F F Sr Ni F F F F F F Sr Ni F F F F F F Sr Ni F F F F F F Sr Ni F F F F F F Sr Ni F F F F F F Sr Ni F F F F F F Sr Ni F F F F F F Sr Ni F F F F F F Sr Ni F F F F F F Sr Ni F F F F F F Sr Ni F F F F V B B V V B B V V B B V V B B V V B B V V B B V V B B V V B B V V B B V V B B V V B B V V B B V V B B V V B B V V B B V V B B V V B B V V B B V", "substrate_atoms": 96, "positions_from_the_learned_potential_A": [[-2.72, 6.51, 6.68], [-0.28, 5.13, 6.7], [-0.74, 2.91, 8.09], [0.83, 5.81, 7.88], [1.64, 4.23, 7.85], [-4.61, 7.4, 7.88], [-0.26, 5.17, 9.16], [-2.68, 6.44, 9.15], [-3.42, 9.33, 10.29], [0.45, 2.3, 10.3], [-1.49, 5.81, 11.49], [1.57, 2.91, 11.53], [-3.79, 7.1, 11.52], [0.82, 4.51, 11.53], [0.44, 2.3, 12.75], [-3.4, 9.32, 12.75], [-2.66, 6.41, 13.82], [-0.3, 5.2, 13.82], [-0.74, 2.9, 15.05], [0.83, 5.81, 15.05], [1.57, 4.19, 15.05], [-4.53, 7.42, 15.05], [-0.3, 5.2, 16.27], [-2.66, 6.41, 16.27], [-3.4, 9.32, 17.34], [0.44, 2.3, 17.34], [-1.48, 5.81, 18.57], [-4.53, 8.71, 18.57], [-3.8, 7.09, 18.57], [0.84, 4.52, 18.57], [0.44, 2.3, 19.79], [-3.4, 9.32, 19.79], [-2.66, 6.41, 20.86], [-0.3, 5.2, 20.86], [-0.74, 2.87, 21.82], [0.83, 5.75, 22.11], [1.67, 4.17, 22.15], [-4.61, 7.39, 22.19], [-0.37, 4.94, 23.25], [-2.69, 6.57, 23.43], [1.13, 4.77, 25.33], [-0.04, 2.37, 25.08], [-5.89, 5.75, 25.39], [1.04, 3.22, 26.24], [-2.8, 7.49, 27.78], [-0.04, 4.95, 27.75], [0.94, 1.75, 27.34], [-3.84, 9.77, 27.37], [1.91, 6.51, 6.68], [-4.9, 5.13, 6.7], [-2.22, 8.72, 8.09], [-3.79, 5.81, 7.88], [-2.98, 4.23, 7.85], [0.01, 7.4, 7.88], [-4.88, 5.17, 9.16], [1.94, 6.44, 9.15], [-1.94, 3.53, 10.29], [-1.04, 8.11, 10.3], [3.14, 5.81, 11.49], [-3.05, 2.91, 11.53], [0.84, 7.1, 11.52], [-3.8, 4.51, 11.53], [-1.04, 8.1, 12.75], [-1.92, 3.51, 12.75], [1.96, 6.41, 13.82], [-4.93, 5.2, 13.82], [-2.22, 8.71, 15.05], [-3.79, 5.81, 15.05], [-3.06, 4.19, 15.05], [0.1, 7.42, 15.05], [-4.93, 5.2, 16.27], [1.96, 6.41, 16.27], [-1.92, 3.51, 17.34], [-1.04, 8.1, 17.34], [-6.1, 5.81, 18.57], [-3.05, 2.9, 18.57], [0.83, 7.09, 18.57], [-3.79, 4.52, 18.57], [-1.04, 8.1, 19.79], [-1.92, 3.51, 19.79], [1.96, 6.41, 20.86], [-4.93, 5.2, 20.86], [-2.22, 8.72, 21.78], [-3.78, 5.81, 22.12], [-2.99, 4.2, 22.19], [-0.05, 7.34, 22.32], [-4.92, 5.09, 23.38], [1.86, 6.43, 23.46], [-2.41, 4.75, 25.79], [-1.26, 8.84, 25.32], [-0.88, 6.35, 25.01], [-3.04, 3.23, 26.51], [1.91, 6.38, 27.68], [-4.56, 4.94, 27.4], [-0.46, 7.5, 27.36], [-1.58, 3.16, 27.67], [1.76, 6.16, 39.4], [-2.82, 10.51, 38.84], [0.16, 0.36, 37.83], [-4.42, 4.71, 37.16], [0.16, 0.36, 35.51], [1.74, 4.71, 34.85], [1.76, 6.16, 33.84], [-2.82, 10.52, 33.18], [1.76, 6.17, 31.54], [-2.82, 10.53, 30.85], [0.19, 0.36, 29.91], [-4.42, 4.73, 29.19], [-1.29, 9.06, 39.4], [0.23, 7.61, 38.84], [-2.89, 3.26, 37.83], [-1.37, 1.81, 37.16], [-2.89, 3.26, 35.51], [-1.31, 7.61, 34.85], [-1.29, 9.06, 33.84], [0.23, 7.61, 33.19], [-1.31, 9.06, 31.54], [0.22, 7.62, 30.87], [-2.94, 3.25, 29.92], [-1.38, 1.79, 29.17], [-1.35, 3.26, 39.4], [0.17, 1.81, 38.84], [0.19, 3.26, 37.83], [-4.39, 7.61, 37.16], [0.19, 3.26, 35.51], [-1.37, 1.81, 34.85], [-1.35, 3.26, 33.84], [0.17, 1.81, 33.18], [-1.35, 3.26, 31.53], [0.18, 1.8, 30.85], [0.24, 3.23, 29.9], [-4.28, 7.6, 29.12], [-4.41, 6.16, 39.4], [-2.88, 4.71, 38.84], [-2.86, 6.16, 37.83], [-1.34, 4.71, 37.16], [-2.86, 6.16, 35.51], [-4.42, 4.71, 34.85], [-4.4, 6.16, 33.84], [-2.88, 4.71, 33.19], [-4.4, 6.17, 31.53], [-2.88, 4.69, 30.88], [-2.84, 6.12, 29.92], [-1.28, 4.61, 29.17], [-1.32, 6.16, 39.4], [0.2, 4.71, 38.84], [0.22, 6.16, 37.83], [1.74, 4.71, 37.16], [0.22, 6.16, 35.51], [-1.34, 4.71, 34.85], [-1.32, 6.16, 33.84], [0.2, 4.71, 33.18], [-1.33, 6.16, 31.53], [0.22, 4.71, 30.84], [0.18, 6.19, 29.96], [1.66, 4.83, 29.05], [1.73, 3.26, 39.4], [-2.85, 7.61, 38.84], [-2.83, 9.06, 37.83], [-1.31, 7.61, 37.16], [-2.83, 9.07, 35.51], [-4.39, 7.61, 34.85], [1.73, 3.26, 33.84], [-2.85, 7.62, 33.18], [1.74, 3.26, 31.52], [-2.85, 7.61, 30.86], [-2.84, 9.09, 29.92], [-1.39, 7.61, 29.14]], "relaxed_positions_A": [[-2.72, 6.51, 6.68], [-0.28, 5.13, 6.7], [-0.74, 2.91, 8.09], [0.83, 5.81, 7.88], [1.64, 4.23, 7.85], [-4.61, 7.4, 7.88], [-0.26, 5.17, 9.16], [-2.68, 6.44, 9.15], [-3.42, 9.33, 10.29], [0.45, 2.3, 10.3], [-1.49, 5.81, 11.49], [1.57, 2.91, 11.53], [-3.79, 7.1, 11.52], [0.82, 4.51, 11.53], [0.44, 2.3, 12.75], [-3.4, 9.32, 12.75], [-2.66, 6.41, 13.82], [-0.3, 5.2, 13.82], [-0.74, 2.9, 15.05], [0.83, 5.81, 15.05], [1.57, 4.19, 15.05], [-4.53, 7.42, 15.05], [-0.3, 5.2, 16.27], [-2.66, 6.41, 16.27], [-3.4, 9.32, 17.34], [0.44, 2.3, 17.34], [-1.48, 5.81, 18.57], [-4.53, 8.71, 18.57], [-3.8, 7.09, 18.57], [0.84, 4.52, 18.57], [0.44, 2.3, 19.79], [-3.4, 9.32, 19.79], [-2.66, 6.41, 20.86], [-0.3, 5.2, 20.86], [-0.75, 2.86, 21.89], [0.81, 5.75, 22.12], [1.65, 4.12, 22.17], [-4.61, 7.41, 22.18], [-0.39, 4.95, 23.26], [-2.67, 6.72, 23.47], [1.02, 4.77, 25.42], [-0.1, 2.34, 25.07], [-5.94, 5.69, 25.38], [0.92, 3.18, 26.25], [-2.81, 7.51, 27.69], [-1.18, 5.65, 27.61], [0.86, 1.67, 27.31], [-3.97, 9.67, 27.43], [1.91, 6.51, 6.68], [-4.9, 5.13, 6.7], [-2.22, 8.72, 8.09], [-3.79, 5.81, 7.88], [-2.98, 4.23, 7.85], [0.01, 7.4, 7.88], [-4.88, 5.17, 9.16], [1.94, 6.44, 9.15], [-1.94, 3.53, 10.29], [-1.04, 8.11, 10.3], [3.14, 5.81, 11.49], [-3.05, 2.91, 11.53], [0.84, 7.1, 11.52], [-3.8, 4.51, 11.53], [-1.04, 8.1, 12.75], [-1.92, 3.51, 12.75], [1.96, 6.41, 13.82], [-4.93, 5.2, 13.82], [-2.22, 8.71, 15.05], [-3.79, 5.81, 15.05], [-3.06, 4.19, 15.05], [0.1, 7.42, 15.05], [-4.93, 5.2, 16.27], [1.96, 6.41, 16.27], [-1.92, 3.51, 17.34], [-1.04, 8.1, 17.34], [-6.1, 5.81, 18.57], [-3.05, 2.9, 18.57], [0.83, 7.09, 18.57], [-3.79, 4.52, 18.57], [-1.04, 8.1, 19.79], [-1.92, 3.51, 19.79], [1.96, 6.41, 20.86], [-4.93, 5.2, 20.86], [-2.22, 8.74, 21.83], [-3.77, 5.83, 22.14], [-2.98, 4.23, 22.2], [-0.06, 7.39, 22.37], [-4.92, 5.11, 23.39], [1.84, 6.41, 23.49], [-2.3, 4.69, 25.38], [-1.18, 8.95, 25.27], [-0.85, 6.47, 24.97], [-2.88, 3.35, 26.34], [1.77, 6.24, 27.67], [-4.54, 4.89, 27.39], [-0.34, 7.78, 27.33], [-1.4, 3.22, 27.56], [1.81, 6.13, 39.4], [-2.77, 10.48, 38.84], [0.21, 0.32, 37.83], [-4.37, 4.68, 37.16], [0.21, 0.32, 35.51], [1.79, 4.68, 34.85], [1.81, 6.13, 33.84], [-2.77, 10.48, 33.17], [1.81, 6.15, 31.53], [-2.78, 10.49, 30.85], [0.25, 0.34, 29.9], [-4.39, 4.69, 29.2], [-1.24, 9.03, 39.4], [0.28, 7.58, 38.84], [-2.84, 3.22, 37.83], [-1.32, 1.77, 37.16], [-2.84, 3.23, 35.51], [-1.26, 7.58, 34.85], [-1.24, 9.03, 33.84], [0.28, 7.58, 33.18], [-1.25, 9.02, 31.53], [0.27, 7.58, 30.85], [-2.89, 3.21, 29.89], [-1.34, 1.76, 29.12], [-1.3, 3.22, 39.4], [0.22, 1.77, 38.84], [0.24, 3.22, 37.83], [-4.34, 7.58, 37.16], [0.24, 3.23, 35.51], [-1.32, 1.77, 34.85], [-1.3, 3.22, 33.84], [0.22, 1.78, 33.17], [-1.3, 3.22, 31.52], [0.23, 1.79, 30.82], [0.27, 3.23, 29.86], [-4.22, 7.58, 29.05], [-4.36, 6.13, 39.4], [-2.83, 4.67, 38.84], [-2.81, 6.13, 37.83], [-1.29, 4.68, 37.16], [-2.81, 6.13, 35.51], [-4.37, 4.68, 34.85], [-4.35, 6.13, 33.84], [-2.83, 4.67, 33.17], [-4.36, 6.14, 31.53], [-2.84, 4.66, 30.87], [-2.84, 6.09, 29.93], [-1.32, 4.62, 29.13], [-1.27, 6.13, 39.4], [0.25, 4.67, 38.84], [0.27, 6.13, 37.83], [1.79, 4.68, 37.16], [0.27, 6.13, 35.51], [-1.29, 4.68, 34.85], [-1.27, 6.13, 33.84], [0.25, 4.68, 33.16], [-1.27, 6.13, 31.52], [0.26, 4.68, 30.82], [0.25, 6.14, 29.93], [1.82, 4.79, 29.11], [1.78, 3.22, 39.4], [-2.8, 7.58, 38.84], [-2.78, 9.03, 37.83], [-1.26, 7.58, 37.16], [-2.78, 9.03, 35.51], [-4.34, 7.58, 34.85], [1.78, 3.22, 33.84], [-2.8, 7.58, 33.18], [1.78, 3.22, 31.51], [-2.79, 7.57, 30.86], [-2.76, 9.04, 29.91], [-1.34, 7.51, 29.03]], "largest_force_eV_per_A": 0.057}, "notes_on_the_results": {"warnings": ["The Fermi level has reached r²SCAN's own conduction band, whose carriers hold it back, so the barriers are less sure. The edges are read just behind the relaxed atoms.", "The joined cell has rearranged, moving an atom of F in SrNiF₆ by 3.1 Å, and another search could end elsewhere.", "The crystals have begun to react or mix, and the values include that. These atoms have lost at least half of their shortest bonds to their own crystal, and are bonded to the other: 4 F of SrNiF₆ (from Ni to V)."]}, "run_times": ["structure search with the learned potential PET-MAD and D3 (168 atoms): 526 s on 16 vCPUs (AMD EPYC).", "r²SCAN+rVV10 potentials and edges of a bulk crystal in our DFT code (8 atoms): 7 s on 16 vCPUs (AMD EPYC).", "HSE06 band edges of a bulk crystal in our DFT code (8 atoms): 7 s on 16 vCPUs (AMD EPYC).", "r²SCAN+rVV10 relaxation of a slab in our DFT code, 3 runs (72 to 168 atoms): 66 to 866 s each on 16 vCPUs (AMD EPYC, Intel Xeon).", "r²SCAN+rVV10 single point of a slab in our DFT code, 3 runs (72 to 168 atoms): 52 to 576 s each on 16 vCPUs (AMD EPYC)."]}